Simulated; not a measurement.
{"material": "P4mm PbTiO₃(210) on Pca2₁ PtGeSe(010)", "family": "junctions of semiconductors and insulators", "design": {"substrate": "PtGeSe", "film": "PbTiO3", "fit": 1}, "method": "One abrupt interface between two stoichiometric slabs in vacuum, at 0 K, with the film strained to the substrate. Indices are on the axes of each space group's standard setting. Each crystal was relaxed beforehand in r²SCAN+rVV10 in VASP. The learned potential PET-MAD ranked its faces and endings, and with D3 chose the arrangement, and but for magnetic metals and some other magnets set the film's thinning and inner displacements and each slab's far face, which DFT holds as they are. r²SCAN+rVV10 in our DFT code (PAW, 480 eV, dipole correction) relaxed up to 6 Å on each side of the interface, and the same atoms of each slab alone, for up to three pairs of endings. The values are those of the pair with the highest work of separation less the cost of its two cuts, which is the potential's less what the bare slabs gain in DFT. Band edges are those of the unstrained bulk crystals in HSE06, plus any spin–orbit shift from r²SCAN in VASP, lined up by the atoms' potentials in each slab's middle, and followed to the interface along any field there.", "check_against_measurements": {"summary": "The valence offsets were compared with published measurements on 103 pairs, whatever face was measured, and the conduction offsets on 40, many of them derived from measured gaps. They were 0.91 and 0.93 eV off (root mean square). Half of the valence offsets were within 0.38 eV, but 19 missed by over 1 eV, and the worst by 3.9 eV. Sorted afterwards, those with a face that is said to be made neutral by a partly filled plane, or with a warning of a field, did no better than predicting no change, and those with a gap of over 6 eV were about 1.2 eV off. The work and the dipole are unchecked. About a fifth of the library was added after this comparison: most of its magnets, ordered alloys and semimetals, every crystal of over 24 atoms, and those with Pr, Nd or a noble gas.", "properties": {"valence offset": {"bar": "missed, with a mean error in a change of 0.92 eV, against a bar of 0.35 and 1.76 for predicting no change", "least_change_taken_as_resolved": "0.95 eV"}, "conduction offset": {"bar": "missed, with a mean error in a change of 0.70 eV, against a bar of 0.35 and 1.42 for predicting no change", "least_change_taken_as_resolved": "0.95 eV"}}}, "warnings": ["Nothing tests how far the two crystals would react in time, or whether this interface could be grown. Other faces, endings or oxygen contents can give very different values."], "substrate": {"formula": "PtGeSe", "space_group": "Pca2_1", "lattice_lengths_A": [6.037, 6.093, 6.01], "face": "(010)", "cells_in_the_ending": 1, "outer_planes_before_relaxing": "Se₂, Pt₂ at 0.8 Å, Ge₂ at 1.5 Å, Ge₂ at 3.0 Å", "on_the_relaxed_bare_face": "each element's outermost atom lies at a depth of 0.0 Å for Se, 0.9 Å for Pt and 1.4 Å for Ge", "hse06_gap_eV": 0.9, "r2scan_rvv10_gap_without_spin_orbit_coupling_eV": 0.67, "spin_orbit_coupling_included": true, "bare_ionisation_energy_eV": 5.9, "bare_electron_affinity_eV": 5.0}, "film": {"formula": "PbTiO3", "space_group": "P4mm", "lattice_lengths_A": [3.895, 3.895, 4.133], "face": "(210)", "cells_in_the_ending": 1, "outer_planes_before_relaxing": "TiO₂, PbO at 0.9 Å, TiO₂ at 1.7 Å, PbO at 2.6 Å", "on_the_relaxed_bare_face": "each element's outermost atom lies at a depth of 0.0 Å for O, 0.7 Å for Ti and 1.2 Å for Pb", "note": "The lattice lengths are the unstrained crystal's, and the bare levels the strained film's.", "hse06_gap_eV": 2.86, "r2scan_rvv10_gap_without_spin_orbit_coupling_eV": 2.0, "spin_orbit_coupling_included": true, "bare_ionisation_energy_eV": 6.12, "bare_electron_affinity_eV": 3.26}, "fit": "2 cells of PbTiO₃(210) on 2 of PtGeSe(010), with [001] along [101], in 72.6 Å² and 206 atoms; the film is strained by +3.1% and −2.2% in the plane and +0.1% along its normal", "values": {"valence_offset_eV": -0.61, "conduction_offset_eV": 1.35, "work_of_separation_J_per_m2": 0.8, "shortest_distance_across_A": 2.15, "interface_dipole_eV": -0.39, "alignment": "straddling (type I), with the lower conduction edge in PtGeSe and the higher valence edge in PtGeSe"}, "standard_errors": {}, "definitions": {"valence_offset_eV": "The film's valence edge less the substrate's.", "conduction_offset_eV": "The film's conduction edge less the substrate's.", "work_of_separation_J_per_m2": "The energy to part the interface into two relaxed slabs, with the film still strained.", "shortest_distance_across_A": "The shortest distance between an atom of the substrate and one of the film.", "interface_dipole_eV": "How far joining raises the film's levels against the substrate's, from where a common vacuum level puts them."}, "search": ["the learned potential PET-MAD, with D3's dispersion, relaxed 32 placings of 2 pairs of endings, and has a work of separation of 0.88 J/m² for this one", "PtGeSe ends, before relaxing and in one cell of its face, in Se₂, Pt₂ at 0.8 Å, Ge₂ at 1.5 Å, Ge₂ at 3.0 Å", "PbTiO₃ ends, before relaxing and in one cell of its face, in TiO₂, PbO at 0.9 Å, TiO₂ at 1.7 Å, PbO at 2.6 Å"], "other_endings": ["in the same DFT with PbTiO₃ ending in PbO, TiO₂ at 0.9 Å, PbO at 1.7 Å, TiO₂ at 2.6 Å, which ranks 0.22 J/m² behind: valence offset −0.63 eV, conduction offset +1.33 eV, dipole −0.46 eV and work of separation 0.60 J/m², with a bare ionisation energy of 6.07 eV for PbTiO₃ and O–Pt nearest across (its joined cell's furthest atom, of O, moved 0.92 Å)"], "bonding": "shortest distance across 2.15 Å (O–Pt, the film's atom first); contacts within 1.17 times their covalent radii and 0.7 Å of both atoms' shortest: O–Pt 1.4 per nm² at 2.15 Å, Ti–Se 2.8 per nm² at 2.80–2.88 Å, Ti–Pt 1.4 per nm² at 3.17 Å", "structure": {"cell_A": [[6.01, 6.037, 0.0], [-6.01, 6.037, 0.0], [0.0, 0.0, 57.6]], "symbols": "Se Se Pt Pt Ge Ge Ge Ge Pt Pt Se Se Se Se Pt Pt Ge Ge Ge Ge Pt Pt Se Se Se Se Pt Pt Ge Ge Ge Ge Pt Pt Se Se Se Se Pt Pt Ge Ge Ge Ge Pt Pt Se Se Se Se Pt Pt Ge Ge Ge Ge Pt Pt Se Se Se Se Pt Pt Ge Ge Ge Ge Pt Pt Se Se Se Se Pt Pt Ge Ge Ge Ge Pt Pt Se Se Se Se Pt Pt Ge Ge Ge Ge Pt Pt Se Se Pb O Ti O O Pb O Ti O O Pb O Ti O O Pb O Ti O O Pb O Ti O O Pb O Ti O O Pb O Ti O O Pb O Ti O O Pb O Ti O O Pb O Ti O O Pb O Ti O O Pb O Ti O O Pb O Ti O O Pb O Ti O O Pb O Ti O O Pb O Ti O O Pb O Ti O O Pb O Ti O O Pb O Ti O O Pb O Ti O O Pb O Ti O O Pb O Ti O O", "substrate_atoms": 96, "positions_from_the_learned_potential_A": [[3.71, 5.34, 7.19], [0.71, 3.72, 7.19], [5.99, 6.03, 8.07], [2.98, 3.03, 8.07], [-3.73, 6.74, 8.6], [-0.72, 8.35, 8.6], [5.25, 5.31, 10.24], [2.25, 3.74, 10.25], [3.0, 6.0, 10.9], [-0.01, 3.06, 10.9], [0.68, 0.71, 11.65], [-2.32, 8.34, 11.65], [3.7, 5.33, 13.32], [0.69, 3.72, 13.32], [0.02, 0.05, 14.07], [-2.98, 9.0, 14.07], [-3.71, 6.75, 14.78], [-0.71, 8.34, 14.78], [-0.71, 11.36, 16.3], [2.3, 3.73, 16.3], [3.03, 5.98, 17.0], [0.02, 3.07, 17.0], [0.69, 0.7, 17.75], [-2.31, 8.35, 17.75], [3.7, 5.33, 19.42], [0.69, 3.72, 19.42], [0.02, 0.05, 20.17], [-2.98, 9.0, 20.17], [-3.71, 6.75, 20.87], [-0.71, 8.34, 20.87], [-0.71, 11.36, 22.39], [2.3, 3.73, 22.39], [3.03, 5.98, 23.09], [0.02, 3.07, 23.09], [0.69, 0.7, 23.85], [-2.31, 8.35, 23.85], [3.7, 5.32, 25.51], [0.7, 3.73, 25.53], [0.02, 0.04, 26.25], [-3.0, 9.01, 26.29], [-3.72, 6.74, 26.98], [-0.74, 8.32, 26.9], [5.29, 5.34, 28.51], [2.26, 3.77, 28.56], [3.0, 6.05, 29.12], [-0.02, 3.01, 29.12], [-5.32, 6.71, 29.93], [-2.24, 8.36, 29.99], [-2.3, 5.34, 7.19], [0.71, 9.75, 7.19], [-0.02, 6.03, 8.07], [2.98, 9.07, 8.07], [2.28, 6.74, 8.6], [-0.72, 2.32, 8.6], [-0.76, 5.31, 10.24], [2.25, 9.78, 10.25], [-3.01, 6.0, 10.9], [-0.01, 9.1, 10.9], [0.68, 6.75, 11.65], [3.69, 8.34, 11.65], [-2.31, 5.33, 13.32], [0.69, 9.76, 13.32], [0.02, 6.09, 14.07], [3.03, 9.0, 14.07], [2.3, 6.75, 14.78], [-0.71, 2.3, 14.78], [-0.71, 5.32, 16.3], [-3.71, 3.73, 16.3], [-2.98, 5.98, 17.0], [0.02, 9.11, 17.0], [0.69, 6.74, 17.75], [3.7, 8.35, 17.75], [-2.31, 5.33, 19.42], [0.69, 9.76, 19.42], [0.02, 6.09, 20.17], [3.03, 9.0, 20.17], [2.3, 6.75, 20.87], [-0.71, 2.3, 20.87], [-0.71, 5.32, 22.39], [-3.71, 3.73, 22.39], [-2.98, 5.98, 23.09], [0.02, 9.11, 23.09], [0.69, 6.74, 23.85], [3.7, 8.35, 23.85], [-2.32, 5.34, 25.51], [0.69, 9.77, 25.51], [0.01, 6.07, 26.26], [3.02, 9.02, 26.24], [2.28, 6.76, 26.9], [-0.73, 2.29, 26.91], [-0.74, 5.3, 28.54], [2.32, 9.74, 28.51], [-3.01, 5.99, 29.16], [0.02, 9.08, 29.08], [0.69, 6.74, 29.89], [-2.31, 2.33, 29.97], [2.18, 2.34, 49.98], [-2.85, 3.98, 50.41], [-3.45, 5.12, 49.21], [-2.38, 6.59, 49.32], [-0.81, 1.85, 49.38], [-0.07, 5.11, 49.2], [-5.03, 6.14, 48.84], [-0.02, 1.53, 47.77], [1.41, 2.67, 47.81], [-3.12, 4.22, 47.64], [-2.52, 7.28, 46.66], [-1.32, 2.38, 46.73], [-2.24, 3.85, 45.93], [-1.03, 5.11, 45.89], [0.5, 0.53, 45.97], [1.1, 3.68, 45.07], [-3.74, 4.78, 45.07], [-4.7, 6.28, 44.2], [-3.4, 7.49, 44.2], [-1.92, 2.97, 44.21], [-1.3, 6.1, 43.33], [-0.14, 1.16, 43.32], [-1.09, 2.66, 42.46], [0.2, 3.87, 42.46], [-4.33, 5.39, 42.46], [2.3, 2.48, 41.58], [-2.54, 3.57, 41.58], [-3.5, 5.07, 40.72], [-2.2, 6.28, 40.71], [-0.72, 1.77, 40.72], [-0.1, 4.89, 39.84], [-4.94, 5.99, 39.84], [0.11, 1.45, 38.97], [1.4, 2.66, 38.97], [-3.13, 4.18, 38.98], [-2.51, 7.31, 38.1], [-1.34, 2.37, 38.09], [-2.29, 3.86, 37.23], [-1.0, 5.08, 37.23], [0.48, 0.56, 37.23], [1.13, 3.68, 36.33], [-3.77, 4.77, 36.31], [-4.68, 6.29, 35.43], [-3.41, 7.5, 35.46], [-1.97, 2.94, 35.59], [-1.17, 6.02, 34.65], [-0.15, 1.2, 34.74], [-0.98, 2.71, 33.76], [0.25, 4.03, 33.87], [-4.41, 5.57, 33.59], [2.13, 2.61, 32.69], [-2.57, 3.58, 33.16], [-3.66, 4.61, 32.19], [-2.58, 5.61, 31.25], [-0.49, 1.93, 32.26], [5.19, 5.36, 49.98], [0.15, 7.0, 50.41], [-0.44, 8.14, 49.21], [0.63, 9.61, 49.32], [2.2, 4.87, 49.38], [2.94, 8.13, 49.2], [-2.03, 9.15, 48.84], [2.99, 4.54, 47.77], [4.41, 5.69, 47.81], [-0.12, 7.24, 47.64], [0.48, 10.3, 46.66], [1.68, 5.4, 46.73], [0.76, 6.87, 45.93], [1.98, 8.13, 45.89], [3.51, 3.55, 45.97], [4.11, 6.7, 45.07], [-0.74, 7.8, 45.07], [-1.69, 9.3, 44.2], [-0.4, 10.51, 44.2], [1.08, 5.99, 44.21], [1.7, 9.12, 43.33], [2.87, 4.18, 43.32], [1.91, 5.68, 42.46], [3.21, 6.89, 42.46], [-1.32, 8.41, 42.46], [5.31, 5.5, 41.58], [0.47, 6.59, 41.58], [-0.49, 8.09, 40.72], [0.8, 9.3, 40.71], [2.28, 4.79, 40.72], [2.9, 7.91, 39.84], [-1.94, 9.01, 39.84], [3.11, 4.47, 38.97], [4.41, 5.68, 38.97], [-0.12, 7.2, 38.98], [0.5, 10.33, 38.1], [1.67, 5.38, 38.09], [0.71, 6.88, 37.23], [2.01, 8.1, 37.23], [3.49, 3.58, 37.23], [4.17, 6.65, 36.33], [-0.75, 7.81, 36.29], [-1.72, 9.31, 35.45], [-0.47, 10.53, 35.42], [1.04, 6.02, 35.55], [1.81, 8.88, 34.82], [2.81, 4.14, 34.67], [1.97, 5.61, 33.62], [3.27, 6.84, 33.85], [-1.39, 8.56, 33.46], [5.1, 5.78, 32.69], [0.54, 6.81, 32.99], [-0.28, 8.12, 32.09], [0.81, 9.51, 31.73], [2.45, 4.81, 32.11]], "relaxed_positions_A": [[3.71, 5.34, 7.19], [0.71, 3.72, 7.19], [5.99, 6.03, 8.07], [2.98, 3.03, 8.07], [-3.73, 6.74, 8.6], [-0.72, 8.35, 8.6], [5.25, 5.31, 10.24], [2.25, 3.74, 10.25], [3.0, 6.0, 10.9], [-0.01, 3.06, 10.9], [0.68, 0.71, 11.65], [-2.32, 8.34, 11.65], [3.7, 5.33, 13.32], [0.69, 3.72, 13.32], [0.02, 0.05, 14.07], [-2.98, 9.0, 14.07], [-3.71, 6.75, 14.78], [-0.71, 8.34, 14.78], [-0.71, 11.36, 16.3], [2.3, 3.73, 16.3], [3.03, 5.98, 17.0], [0.02, 3.07, 17.0], [0.69, 0.7, 17.75], [-2.31, 8.35, 17.75], [3.7, 5.33, 19.42], [0.69, 3.72, 19.42], [0.02, 0.05, 20.17], [-2.98, 9.0, 20.17], [-3.71, 6.75, 20.87], [-0.71, 8.34, 20.87], [-0.71, 11.36, 22.39], [2.3, 3.73, 22.39], [3.03, 5.98, 23.09], [0.02, 3.07, 23.09], [0.69, 0.7, 23.85], [-2.31, 8.35, 23.85], [3.69, 5.32, 25.52], [0.69, 3.72, 25.53], [0.02, 0.05, 26.27], [-3.0, 9.0, 26.3], [-3.72, 6.74, 27.0], [-0.74, 8.32, 26.95], [5.31, 5.34, 28.52], [2.27, 3.75, 28.55], [3.01, 6.03, 29.12], [-0.01, 3.0, 29.12], [-5.28, 6.71, 29.96], [-2.23, 8.34, 29.98], [-2.3, 5.34, 7.19], [0.71, 9.75, 7.19], [-0.02, 6.03, 8.07], [2.98, 9.07, 8.07], [2.28, 6.74, 8.6], [-0.72, 2.32, 8.6], [-0.76, 5.31, 10.24], [2.25, 9.78, 10.25], [-3.01, 6.0, 10.9], [-0.01, 9.1, 10.9], [0.68, 6.75, 11.65], [3.69, 8.34, 11.65], [-2.31, 5.33, 13.32], [0.69, 9.76, 13.32], [0.02, 6.09, 14.07], [3.03, 9.0, 14.07], [2.3, 6.75, 14.78], [-0.71, 2.3, 14.78], [-0.71, 5.32, 16.3], [-3.71, 3.73, 16.3], [-2.98, 5.98, 17.0], [0.02, 9.11, 17.0], [0.69, 6.74, 17.75], [3.7, 8.35, 17.75], [-2.31, 5.33, 19.42], [0.69, 9.76, 19.42], [0.02, 6.09, 20.17], [3.03, 9.0, 20.17], [2.3, 6.75, 20.87], [-0.71, 2.3, 20.87], [-0.71, 5.32, 22.39], [-3.71, 3.73, 22.39], [-2.98, 5.98, 23.09], [0.02, 9.11, 23.09], [0.69, 6.74, 23.85], [3.7, 8.35, 23.85], [-2.32, 5.34, 25.51], [0.68, 9.76, 25.52], [0.0, 6.07, 26.28], [3.01, 9.02, 26.26], [2.27, 6.76, 26.92], [-0.75, 2.28, 26.92], [-0.73, 5.29, 28.53], [2.34, 9.72, 28.52], [-3.01, 5.98, 29.16], [0.04, 9.08, 29.11], [0.71, 6.72, 29.91], [-2.28, 2.3, 29.98], [2.18, 2.35, 49.99], [-2.85, 3.99, 50.42], [-3.45, 5.13, 49.22], [-2.38, 6.6, 49.33], [-0.81, 1.86, 49.39], [-0.06, 5.12, 49.22], [-5.03, 6.15, 48.85], [-0.01, 1.54, 47.78], [1.41, 2.68, 47.83], [-3.12, 4.23, 47.66], [-2.52, 7.3, 46.68], [-1.32, 2.39, 46.74], [-2.24, 3.86, 45.94], [-1.02, 5.12, 45.9], [0.5, 0.54, 45.99], [1.1, 3.7, 45.08], [-3.74, 4.79, 45.08], [-4.7, 6.29, 44.22], [-3.4, 7.5, 44.21], [-1.92, 2.99, 44.22], [-1.3, 6.11, 43.34], [-0.13, 1.17, 43.34], [-1.09, 2.67, 42.47], [0.21, 3.88, 42.47], [-4.33, 5.4, 42.48], [2.31, 2.49, 41.6], [-2.54, 3.59, 41.59], [-3.49, 5.08, 40.73], [-2.2, 6.3, 40.73], [-0.72, 1.78, 40.73], [-0.1, 4.9, 39.85], [-4.94, 6.0, 39.85], [0.11, 1.46, 38.99], [1.41, 2.67, 38.98], [-3.12, 4.19, 38.99], [-2.5, 7.32, 38.11], [-1.34, 2.38, 38.11], [-2.29, 3.88, 37.24], [-1.0, 5.09, 37.24], [0.48, 0.57, 37.25], [1.11, 3.69, 36.37], [-3.76, 4.78, 36.32], [-4.68, 6.3, 35.46], [-3.4, 7.51, 35.46], [-1.96, 2.97, 35.59], [-1.19, 6.03, 34.69], [-0.15, 1.2, 34.74], [-1.0, 2.71, 33.76], [0.24, 4.03, 33.86], [-4.41, 5.54, 33.61], [2.12, 2.64, 32.76], [-2.6, 3.54, 33.12], [-3.68, 4.61, 32.2], [-2.6, 5.58, 31.24], [-0.48, 1.91, 32.27], [5.19, 5.37, 49.99], [0.16, 7.01, 50.42], [-0.44, 8.15, 49.22], [0.63, 9.62, 49.33], [2.2, 4.88, 49.39], [2.94, 8.14, 49.22], [-2.02, 9.17, 48.85], [2.99, 4.56, 47.78], [4.42, 5.7, 47.83], [-0.12, 7.25, 47.66], [0.49, 10.32, 46.68], [1.69, 5.41, 46.74], [0.76, 6.88, 45.94], [1.98, 8.14, 45.9], [3.51, 3.56, 45.99], [4.11, 6.72, 45.08], [-0.73, 7.81, 45.08], [-1.69, 9.31, 44.22], [-0.4, 10.52, 44.21], [1.08, 6.01, 44.22], [1.7, 9.13, 43.34], [2.87, 4.19, 43.34], [1.91, 5.69, 42.47], [3.21, 6.9, 42.47], [-1.32, 8.42, 42.48], [5.31, 5.51, 41.6], [0.47, 6.6, 41.59], [-0.49, 8.1, 40.73], [0.81, 9.32, 40.73], [2.29, 4.8, 40.73], [2.91, 7.92, 39.85], [-1.94, 9.02, 39.85], [3.12, 4.48, 38.99], [4.41, 5.69, 38.98], [-0.12, 7.21, 38.99], [0.5, 10.34, 38.11], [1.67, 5.4, 38.11], [0.71, 6.9, 37.24], [2.01, 8.11, 37.24], [3.49, 3.59, 37.25], [4.16, 6.67, 36.37], [-0.74, 7.82, 36.28], [-1.74, 9.32, 35.49], [-0.48, 10.54, 35.44], [1.03, 6.02, 35.55], [1.79, 8.92, 34.84], [2.8, 4.14, 34.67], [1.96, 5.62, 33.65], [3.26, 6.84, 33.88], [-1.39, 8.58, 33.45], [5.11, 5.77, 32.8], [0.55, 6.84, 33.0], [-0.29, 8.12, 32.11], [0.8, 9.52, 31.65], [2.44, 4.83, 32.12]], "largest_force_eV_per_A": 0.018}, "run_times": ["structure search with the learned potential PET-MAD and D3 (206 atoms): 646 s on 16 vCPUs (AMD EPYC).", "r²SCAN+rVV10 potentials and edges of a bulk crystal in our DFT code, 2 runs (5 to 12 atoms): 4 to 9 s each on 16 vCPUs (AMD EPYC).", "HSE06 band edges of a bulk crystal in our DFT code, 2 runs (5 to 12 atoms): 10 to 22 s each on 16 vCPUs (AMD EPYC).", "r²SCAN+rVV10 relaxation of a slab in our DFT code, 5 runs (96 to 206 atoms): 59 to 2,379 s each on 16 vCPUs (AMD EPYC, Intel Xeon).", "r²SCAN+rVV10 single point of a slab in our DFT code, 2 runs (206 atoms): 431 to 462 s each on 60 vCPUs (AMD EPYC, Intel Xeon).", "r²SCAN+rVV10 single point of a slab in our DFT code, 3 runs (96 to 110 atoms): 95 to 214 s each on 16 vCPUs (Intel Xeon)."]}